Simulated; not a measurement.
{"formula": "RbAcTe2O8", "space_group": "C2/m", "property": "orbital make-up of the electronic states", "method": {"name": "r²SCAN, with Löwdin's projections of the states", "program": "our DFT code", "known_error": "In our tests on 61 crystals, our DFT code and VASP agreed within 0.05 eV on a centre and 1 point on a share nine times in ten, but another choice of orbitals often changes a share by 10 to 60% of itself, and typically moves a centre by 0.1 eV, or by 0.3 for an early metal's d and 0.7 for a metal's p."}, "notes": ["Our DFT code projects the states on free atoms' orbitals, made orthogonal by Löwdin's method, and our own script averages over energy, so counts and shares are approximate.", "A shell's centre is the mean energy of the middle 80% of its filled states, over all its element's atoms, and its marks are the means around their 10% and 90% points. Its count includes its share of the bonds, so a formally empty shell has one too.", "What a shell has below the lowest energy that is counted, as in the 2s bands of N, O and F, is left out, so its count can be short.", "Energies are from the valence-band top, and states are counted down to −12 eV, or −17 for Rb 4p and Te 5s. A shell may have gaps between its marks, so its centre is a mean and needn't be a level. Weight in a distant band can pull a mark far out, and the centre too.", "The shares of the highest filled and the lowest empty state are means over any states that are degenerate with them. Those within 0.3 eV can differ, since a flatter band nearby can outweigh that state.", "The rest of the states lies in shells that aren't named, such as most elements' outer s, or in no orbital, as between the atoms. Most metals' empty p shells aren't projected on, so their neighbours' counts and shares take in part of that weight.", "The d shell of Ac is wide enough to take in part of the neighbours' states, so its weight in the filled states can be too high.", "The f shell of Ac is empty in the free atom, so its count is mixed in from other states, and its weight in the filled states depends much on the projection.", "These states are calculated without spin–orbit coupling, which would split Rb 4p and Te 5p.", "The remaining notes are on the crystal's structure and ground state.", "The gap in r²SCAN is typically 20 to 30% too narrow, by our tests."], "structure": {"cell": {"a": 10.816, "b": 11.036, "c": 7.674, "beta": 124.31}, "sites": [["Rb", "4i", 0.1808, 0, 0.5334], ["Ac", "4g", 0, 0.2116, 0], ["Te", "4h", 0, 0.3456, 0.5], ["Te", "4i", 0.2954, 0, 0.0714], ["O", "4i", 0.0877, 0, 0.9168], ["O", "4i", 0.4828, 0, 0.6523], ["O", "8j", 0.0532, 0.2446, 0.3644], ["O", "8j", 0.1719, 0.3758, 0.0576], ["O", "8j", 0.2077, 0.3783, 0.7305]], "relaxed_in": "r²SCAN", "starting_structure": "a guess, made by putting other elements into another crystal's structure, and relaxing or resizing it with learned potentials"}, "values": {"filled_shells": {"Rb 4p": {"electrons_per_atom": 6.0, "centre_eV": -8.52, "lower_mark_eV": -8.9, "upper_mark_eV": -8.2}, "Ac 6d": {"electrons_per_atom": 1.0, "centre_eV": -2.69, "lower_mark_eV": -6.2, "upper_mark_eV": -0.9}, "Ac 5f": {"electrons_per_atom": 0.4, "centre_eV": -2.0, "lower_mark_eV": -6.0, "upper_mark_eV": -0.5}, "Te 5s": {"electrons_per_atom": 0.7, "centre_eV": -9.3, "lower_mark_eV": -10.9, "upper_mark_eV": -7.2}, "Te 5p": {"electrons_per_atom": 1.3, "centre_eV": -5.14, "lower_mark_eV": -7.2, "upper_mark_eV": -3.1}, "O 2p": {"electrons_per_atom": 4.9, "centre_eV": -2.18, "lower_mark_eV": -5.9, "upper_mark_eV": -0.6}}, "shares_within_0.3_eV_of_the_valence_band_top_percent": {"O 2p": 97, "Ac 5f": 1, "the rest": 2}, "shares_within_0.3_eV_of_the_conduction_band_bottom_percent": {"O 2p": 40, "Te 5s": 26, "Ac 6d": 2, "Te 5p": 2, "Ac 5f": 1, "the rest": 29}, "shares_of_the_highest_filled_state_percent": {"O 2p": 98, "the rest": 2}, "shares_of_the_lowest_empty_state_percent": {"O 2p": 36, "Te 5s": 25, "Ac 6d": 2, "Te 5p": 2, "the rest": 35}}, "ground_state": {"method": "r²SCAN", "program": "our DFT code", "energy_above_hull_meV_per_atom": 0, "magnetic_order": "none"}, "notes_on_the_results": {"notes": ["The highest energy at which Rb 4p holds most of the states is −8.25 eV, and the next band begins 0.30 eV above that."]}, "run_times": {"this_property": ["Our DFT code, r²SCAN single point with density of states (24 atoms, 4×4×4 k-mesh, 576-point k-mesh for the density of states): 48 s on 16 vCPUs (AMD EPYC)."]}}